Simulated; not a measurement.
{"formula": "Y(SeO3)2", "space_group": "P2_1/c", "property": "magnetic ground state among collinear orders", "method": {"name": "r²SCAN", "program": "dft", "known_error": "On insulators without a U in our tests, it told rightly whether a magnet has a net moment or is an antiferromagnet in 124 of 135, missed measured ordered moments by 0.4 μB on average, and gave an order to 9 of 22 that really have none. Its competing phases and elements may have used any of our builds. Put on one zero, their energies agreed within 0.13 meV per atom in nine of ten, but about one magnetic run in fifty ended in another state."}, "notes": ["The moments are spins alone, and a site's is that within a sphere whose radius is about 0.4 of its atom's shortest bond.", "A label such as Se2 counts that element's sites, in the structure's order."], "caution": "Some of these results are doubtful; see the notes after them.", "structure": {"cell": {"a": 6.953, "b": 10.788, "c": 8.789, "beta": 127.39}, "sites": [["Y", "4e", 0.2455, 0.0894, 0.4918], ["Se", "4e", 0.1807, 0.7101, 0.9183], ["Se", "4e", 0.2781, 0.0896, 0.0873], ["O", "4e", 0.0004, 0.0969, 0.5902], ["O", "4e", 0.0266, 0.7579, 0.1821], ["O", "4e", 0.1217, 0.0835, 0.1748], ["O", "4e", 0.3939, 0.6047, 0.9649], ["O", "4e", 0.4262, 0.2243, 0.1581], ["O", "4e", 0.4921, 0.519, 0.6904]], "relaxed_in": "r²SCAN", "starting_structure": "a guess, made by putting other elements into another crystal's structure, and relaxing or resizing it with learned potentials"}, "values": {"magnetic_order": "antiferromagnetic", "kind_of_order_is_decided_in_this_method": true, "net_moment_μB_per_formula_unit": 0.0, "site_moments_μB": {"Se2": [0.07, -0.07], "O2": [0.09, -0.09], "O3": [0.09, -0.09], "O5": [0.13, -0.13], "O6": [0.17, -0.17]}, "list_of_orders": [{"order": "the ground state's order (spins opposed in all of the O6–O6 pairs at 3.44 Å, all at 5.39 Å, none at 5.48 Å and all at 5.51 Å)", "energy_meV_per_magnetic_atom": -5.8}, {"order": "spins opposed in all of the O6–O6 pairs at 3.44 Å, all at 5.39 Å, none at 5.48 Å and none at 5.51 Å", "energy_meV_per_magnetic_atom": -5.0}, {"order": "spins opposed in none of the O6–O6 pairs at 3.44 Å, all at 5.39 Å, half at 5.48 Å and all at 5.51 Å", "energy_meV_per_magnetic_atom": -4.9}, {"order": "spins opposed in all of the O6–O6 pairs at 3.44 Å, all at 5.39 Å, all at 5.48 Å and all at 5.51 Å", "energy_meV_per_magnetic_atom": -4.6}, {"order": "parallel spins", "energy_meV_per_magnetic_atom": 0}]}, "ground_state": {"method": "r²SCAN", "program": "dft", "energy_above_hull_meV_per_atom": 86}, "notes_on_the_results": {"notes": ["By their coarse meshes of k-points, the list's energies can be several meV off.", "Spins are parallel out to 2.73 Å, and opposed in all of the O2–O3 pairs at 2.79 Å and in none of the O5–O6 pairs at 2.97 Å.", "This is the lowest state found from 14 collinear starts. The list's distances and energies, per magnetic atom, are from rougher runs with fewer k-points, on the structure relaxed from parallel spins. With the full k-points, and relaxed only where that promised a gain, this state lies 5.8 meV per magnetic atom below parallel spins. Relaxing this order promised next to no gain, so its structure is the one to which the parallel start relaxed. The list leaves out further states, from −4.1 up. The atoms that count as magnetic here are 2/3 of the O.", "Where a spin is spread over several atoms, as here, the gap in r²SCAN was typically about half of HSE06's in our tests."]}}